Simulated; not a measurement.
{"reaction": "CoCl2 + AlI3 → CoClI + AlClI2", "what": "Exchange of ligands in the gas: Cl on Co changes places with I on the Al of AlI3.", "about": "One reaction of two uncharged molecules in the gas. The first is a precursor for atomic layer or chemical vapour deposition, a fragment of one or the product of its earlier exchanges, and the other a co-reactant, etchant, by-product or radical that it may meet. Such reactions run where doses overlap, and are only analogues of those on a surface. The reaction was listed by rule, so the same pair may react faster in another way, and its molecules may never have been made. Each is taken as a monomer, though some, such as BH3 and many of Al's, dimerise. Formulas show which atoms are joined, and no multiple bonds.", "method": {"program": "PySCF 2.15.1, in Gaussian basis sets with density fitting. Elements beyond Kr have scalar-relativistic core potentials, and lighter ones no relativity.", "search": "The learned potential OrbMol-v2 searched each molecule's shapes, conformers and spins. It sought the path from random guesses with the bonds half made, and by drawing the free molecules together, and followed each saddle down on both sides. Isomers of one complex are taken to interconvert freely.", "structures": "The lowest few forms of each molecule and the lowest path's saddles were relaxed in ωB97X-D3(BJ), in def2-TZVP with def2-SVP on C and H. So were that path's intermediates, and the reactants' complex and the deepest one where the potential binds them by over 34 kJ/mol, in one whole spin. That functional also gave the harmonic vibrations (by finite differences), the dipoles, the Mayer bond orders and the Hirshfeld charges, whose free atoms are spherical, spin-restricted Hartree–Fock ones.", "energies": "Single points on those structures in def2-TZVPD, with no counterpoise correction. ωB97M-V is the main method, and each molecule has the spin that is lowest in it. Open shells are unrestricted, and so is a singlet saddle, pair's complex or molecule with a partly filled d shell, where ωB97X-D3(BJ) finds that lower. Those states were tested for stability only in that functional, from which the others start. The d⁰ molecules of Cr, Ru and Os were tested too, unless a doubt says otherwise, but are taken as open shells only where all four functionals prefer that by 8 kJ/mol or more, since exact exchange favours it. Other singlet molecules are restricted and untested. r²SCAN has no exact exchange, and usually puts barriers too low. Spin–orbit coupling is left out, but for the levels of free O, OH and halogen atoms, which are from separate first-order PBE0 runs in our DFT code.", "CCSD(T)": "On restricted Hartree–Fock orbitals with a frozen core, in def2-TZVPP, plus MP2's change on going to def2-QZVPP. It isn't extrapolated to a complete basis. Transition metals' outer s and p shells, and the d shells of Ga to Br and In to I, are correlated in these valence bases with no counterpoise correction, which overbinds their saddles and complexes (by up to 26 kJ/mol, or 39%, in a few tests in MP2).", "thermal_terms": "Ideal gases at 1 bar, of rigid rotors with unscaled harmonic vibrations, each in one conformer. The entropy of modes under about 100 cm⁻¹ is damped by Grimme's formula. All the methods share these terms.", "rates": "Transition-state theory from the free reactants over each saddle, with Eckart's tunnelling. That is in series with their meeting, as hard spheres 5 Å across, and with the products' parting, by detailed balance with such a meeting (or for a single product, with its falling apart at kT/h). They're forward rates, in the limit of high pressure, with any complex in a steady state. An error of 10 kJ/mol changes one eightfold at 300 °C. The shared entropies' error can be tenfold too, and isn't in the spread."}, "known_errors": ["Against measurements on small molecules, ωB97M-V missed three of our five marks. Its reaction enthalpies are off by 7 kJ/mol on average (8%) in 27 cases with no transition metal, which passed, and by 20 (24%) in 14 with one, which missed. Its 16 rates of abstraction are off threefold on average, which passed. Its 12 other rates are off twentyfold, and their changes between like cases by 106%, which missed. The worst are its only two of transition metals: Ti(NMe2)4 with NH3 is ten million times too slow, for no known reason, and Fe(CO)4 with H2, which changes spin, 20,000 times too fast. Its 20 activation energies are off by 7 kJ/mol (42%), which missed. In that order CCSD(T), which lacks that Ti case, is off by 6%, 16%, elevenfold, eightfold and 21%. Four more cases have no calculated rate. Nearly all the rates are of silanes and germanes, and none is of Mo, W, Ru, Rh or Ir, nor of an exchange between centres, a silylation, an addition to an oxo or a transfer of O.", "In 47 random cases with a rate, most of them small, a separate search from other random starts gave one over ten times higher in 1 (2%), by 300,000 times, and over ten times lower in 2.", "DFT refines only the potential's lowest saddle for a stage, unless that fails. "], "molecules": {"CoCl2": {"spin": "quartet", "reacting_bonds": ["Co–Cl 2.09 Å, order 1.13"], "charges_e": ["Co +0.44"], "dipole_D": 0.0, "symmetry_number": 2}, "AlI3": {"spin": "singlet", "reacting_bonds": ["Al–I 2.43 Å, order 1.29"], "charges_e": ["Al +0.35"], "dipole_D": 0.01, "symmetry_number": 6}, "CoClI": {"spin": "quartet", "reacting_bonds": ["Co–I 2.40 Å, order 1.27"], "charges_e": ["Co +0.38"], "dipole_D": 0.71, "symmetry_number": 1}, "AlClI2": {"spin": "singlet", "reacting_bonds": ["Al–Cl 2.07 Å, order 1.26"], "charges_e": ["Al +0.41"], "dipole_D": 0.55, "symmetry_number": 2}}, "reaction_enthalpy_at_298_K_kJ_mol": {"ωB97M-V": -24.8, "PW6B95-D3(BJ)": -25.2, "PBE0-D3(BJ)": -23.6, "r²SCAN-D4": -28.2, "CCSD(T)": -24.0, "range": "4.6 kJ/mol, 18% of their mean size", "signs": "agree"}, "of_which_zero_point_kJ_mol": 0.4, "reaction_entropy_at_298_K_J_mol_K": 16.5, "ωB97M-V_reaction_free_energy_at_1_bar_kJ_mol": {"100 °C": -31.0, "200 °C": -32.9, "300 °C": -34.7, "400 °C": -36.5}, "paths": [{"whole_spin": "quartet", "tries": 64, "path": "The lowest found. A lower one may exist.", "stages": [{"no_barrier": "On the potential the free reactants can fall together into an intermediate with both the old and the new bonds with no barrier. ωB97X-D3(BJ) single points at 26 places on that approach, from +2 to -214 kJ/mol over those molecules in their lowest spins, show none over 4 kJ/mol, though one between two of them wouldn't show, and that functional and basis tend to bind more than ωB97M-V does."}, {"no_barrier": "On the potential the free products can fall together into an intermediate with both the old and the new bonds with no barrier. ωB97X-D3(BJ) single points at 25 places on that approach, from +2 to -189 kJ/mol over those molecules in their lowest spins, show none over 4 kJ/mol, though one between two of them wouldn't show, and that functional and basis tend to bind more than ωB97M-V does."}], "lowest_complexes_found": [{"what": "the products' complex", "enthalpy_over_the_free_reactants_at_298_K_kJ_mol": {"ωB97M-V": -177.0, "PW6B95-D3(BJ)": -190.3, "PBE0-D3(BJ)": -181.2, "r²SCAN-D4": -181.1, "range": "13.3 kJ/mol, 7% of their mean size", "signs": "agree"}, "entropy_at_298_K_J_mol_K": -148.7, "parting": ["Co–Cl 2.46 Å, order 0.43", "Al–I 5.15 Å, order 0.00"], "forming": ["Co–I 2.44 Å, order 1.22", "Al–Cl 2.19 Å, order 0.84"], "other_bonds_between_the_two": ["Co–I 2.69 Å, order 0.57", "Cl–Al 2.19 Å, order 0.85"], "charge_on_the_first_reactants_atoms_e": 0.03, "spin_on_them": 2.74}, {"what": "an intermediate with both the old and the new bonds", "enthalpy_over_the_free_reactants_at_298_K_kJ_mol": {"ωB97M-V": -157.1, "PW6B95-D3(BJ)": -173.9, "PBE0-D3(BJ)": -164.8, "r²SCAN-D4": -157.0, "range": "16.9 kJ/mol, 10% of their mean size", "signs": "agree"}, "entropy_at_298_K_J_mol_K": -155.0, "parting": ["Co–Cl 2.45 Å, order 0.42", "Al–I 2.55 Å, order 0.82"], "forming": ["Co–I 2.69 Å, order 0.55", "Al–Cl 2.19 Å, order 0.86"], "other_bonds_between_the_two": ["Co–I 2.69 Å, order 0.55"], "charge_on_the_first_reactants_atoms_e": -0.14, "spin_on_them": 2.84}]}], "rates": {"no_saddle": "The methods enter only by the reaction's free energy, so their agreement says nothing of the rate's error.", "°C": [100, 200, 300, 400], "log10_rate_constant_cm3_per_molecule_and_s": {"hard spheres": [-9.7, -9.6, -9.6, -9.5]}, "ωB97M-V_log10_chance_per_collision": [0.0, 0.0, 0.0, 0.0], "ωB97M-V_limited_at_300_°C_by": "the reactants' meeting, so this is only a ceiling, and the need to line up can make the real rate far lower"}, "doubts": ["Some of these results are doubtful; see the notes after them."], "notes_on_the_results": {"doubts": ["At 100 °C and 1 bar a complex's free energy in ωB97M-V is 90 kJ/mol under both the free reactants' and the products'. So once collisions have cooled it the pair can be held there, and the products may come far more slowly than this rate, which counts only free reactants."]}, "run_times": ["search over shapes, conformers and spins, with the learned potential OrbMol-v2, 4 runs (3 to 4 atoms): 10 to 15 s each on 4 vCPUs (AMD EPYC, Intel Xeon).", "ωB97X-D3(BJ) relaxations and vibrations, and single points in four functionals, in PySCF, 2 runs (3 atoms): 1,022 to 1,369 s each on 16 vCPUs (AMD EPYC).", "ωB97X-D3(BJ) relaxations and vibrations, and single points in four functionals, in PySCF, 2 runs (4 atoms): 91 to 127 s each on 8 vCPUs (AMD EPYC).", "search for a reaction's path, with the learned potential OrbMol-v2 (7 atoms): 171 s on 16 vCPUs (AMD EPYC).", "ωB97X-D3(BJ) single points along a path, in PySCF, 2 runs (7 atoms): 4,735 to 10,391 s each on 16 vCPUs (AMD EPYC).", "ωB97X-D3(BJ) relaxation of a complex, its vibrations, and single points in four functionals, in PySCF, 2 runs (7 atoms): 2,689 to 3,428 s each on 16 vCPUs (AMD EPYC, Intel Xeon).", "CCSD(T) in a triple-zeta basis, and MP2 in that and a quadruple-zeta one, in PySCF, 4 runs (3 to 4 atoms): 207 to 607 s each on 8 vCPUs (AMD EPYC)."]}